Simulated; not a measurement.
{"formula": "Fr2KGa3F12", "space_group": "R-3m", "property": "effective masses", "method": {"name": "r²SCAN without spin–orbit coupling or phonons, as the bare bands' conductivity masses, averaged over each edge's carriers at 300 K", "program": "The DFT code and BoltzTraP2 26.3.1"}, "notes": ["A carrier's mass is the harmonic mean over directions.", "The distance to the next band is the least at one k-point, among the states within 0.1 eV of the edge.", "Spin–orbit coupling on its heavy atoms can change the masses markedly.", "Coordinates of k are in the reciprocal axes of the conventional cell.", "The remaining notes are on the crystal's structure and ground state.", "Nearly all the compounds of Fr from which the hull is built are copies of like elements' compounds, so a missing competing phase is likelier than usual.", "The gap of a halide in r²SCAN is typically 25 to 35% too narrow, by our tests."], "caution": "Some of these results are doubtful; see the notes after them.", "values": {"electron_mass_mₑ": 0.49, "electron_masses_by_direction_mₑ": {"in the ab plane": 0.47, "along c": 0.53}, "electron_density_of_states_mass_mₑ": 0.49, "effective_density_of_conduction_states_at_300_K_per_cm3": 8.5e+18, "conduction_bottom_at": "Γ", "distance_to_the_next_conduction_band_eV": 3.21, "hole_mass_mₑ": 22, "hole_masses_by_direction_mₑ": {"in the ab plane": 18, "along c": 43}, "hole_density_of_states_mass_mₑ": 23, "effective_density_of_valence_states_at_300_K_per_cm3": 2.8e+21, "valence_top_at": "zone-boundary point k = (0, 0, 1.5)", "distance_to_the_next_valence_band_eV": 0.0}, "structure": {"cell": {"a": 7.4, "c": 18.91}, "sites": [["Fr", "6c", 0, 0, 0.3848], ["K", "3a", 0, 0, 0], ["Ga", "9d", 0.5, 0, 0.5], ["F", "18h", 0.1262, 0.8738, 0.1596], ["F", "18h", 0.156, 0.844, 0.737]], "relaxed_in": "r²SCAN", "starting_structure": "a guess, made by putting other elements into another crystal's structure, with its cell estimated from like compounds, by learned potentials and a fit to DFT's volumes"}, "ground_state": {"method": "r²SCAN", "program": "dft", "energy_above_hull_meV_per_atom": 0, "magnetic_order": "none"}, "notes_on_the_results": {"on_the_method": {"known_error": "We have no test on bands as narrow as its holes', whose masses depend strongly on the functional, and whose real carriers often hop as small polarons, while in our tests the electrons' masses of 12 semiconductors were 8% off HSE06's."}}, "run_times": {"this_property": ["r²SCAN single point with band energies (18 atoms, 3×3×3 k-mesh, bands at 32 k-points): 26 s on 4 vCPUs (Intel Xeon).", "r²SCAN single point with band energies, 4 runs (18 atoms, 3×3×3 k-mesh): from 21 s (bands at 185 k-points) to 54 s (bands at 320 k-points) on 16 vCPUs (Intel Xeon), summing to 2.1 min.", "BoltzTraP2, band interpolation and Boltzmann transport (18 atoms, 13 bands, 260 irreducible k-points): 6 s on 4 vCPUs (AMD EPYC).", "Together these used 36 vCPU-minutes."]}}